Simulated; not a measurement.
{"formula": "SrGdSi4N7", "space_group": "P6_3mc", "property": "band gap", "method": {"name": "HSE06, without phonons or spin–orbit coupling", "program": "dft", "known_error": "In our tests on 150 semiconductors to which it gave 1 to 4 eV, HSE06 missed the measured gap by 0.3 eV on average, and was up to about 1 eV too narrow in ionic ones."}, "notes": ["The least direct gap is taken within one spin.", "HSE06 with spin–orbit coupling isn't set up here for magnets.", "The remaining notes are on the crystal's structure and ground state.", "r²SCAN can choose the wrong magnetic order, or give one to a crystal that really has none."], "caution": "The crystal's structure or ground state is in some doubt; see the notes after the results.", "structure": {"cell": {"a": 6.046, "c": 9.868}, "sites": [["Sr", "2b", "1/3", "2/3", 0], ["Gd", "2b", "1/3", "2/3", 0.3685], ["Si", "2a", 0, 0, 0.4457], ["Si", "6c", 0.1739, 0.8261, 0.6777], ["N", "2a", 0, 0, 0.2553], ["N", "6c", 0.1516, 0.8484, 0.5063], ["N", "6c", 0.4874, 0.5126, 0.7282]], "relaxed_in": "r²SCAN", "starting_structure": "a guess, made by putting other elements into another crystal's structure, and relaxing or resizing it with learned potentials"}, "values": {"band_gap_eV": 3.99, "gap_type": "indirect", "valence_top_at": "M", "conduction_bottom_at": "Γ", "least_direct_gap_eV": 4.17, "least_direct_gap_at": "Γ", "band_gap_with_spin_orbit_eV": null}, "ground_state": {"method": "r²SCAN", "program": "dft", "energy_above_hull_meV_per_atom": 26, "band_gap_eV": 3.22, "magnetic_order": "ferromagnetic", "kind_of_order_is_decided_in_this_method": false}, "notes_on_the_results": {"notes": ["Both edges belong to the majority spin.", "The remaining notes are on the crystal's structure and ground state.", "The magnetic order is undecided, since the lowest states are too close to rank with confidence.", "The gap depends on the order: in r²SCAN and on the same k-points, another state, with opposed spins and no net moment, has a gap that is 0.06 eV wider."]}, "run_times": {"this_property": ["HSE06 single point with band energies (26 atoms, 18 k-points, bands at 2 k-points, spin-polarised): 64 s on 16 vCPUs (Intel Xeon)."]}}